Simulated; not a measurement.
{"formula": "TaNb12Sb3", "space_group": "Pmmm", "property": "Bader charges", "method": {"name": "r²SCAN, with Bader's analysis of the density", "program": "our DFT code", "known_error": "In our tests on over 100 crystals, our DFT code's and VASP's mean charges of an element differed by 0.01 e in the median, and by about 0.3 e at most, in perchlorates, where our DFT code's match a calculation with all the electrons."}, "notes": ["Sites are numbered by element in the order of the structure's list, and are given only where an element's atoms differ by 0.05 e or more.", "A Bader charge is not an oxidation state: in a salt it's usually smaller, and in an alloy it also counts how the atoms share the space.", "Our own script averages the atoms' charges, and gives any maximum of the density on a bond between two like atoms of a non-metal or metalloid to those atoms.", "Electrons between the atoms, as in an electride, count as an atom's unless the density has a maximum there.", "The values leave out spin–orbit coupling."], "structure": {"cell": {"a": 5.282, "b": 5.287, "c": 10.555}, "sites": [["Ta", "1a", 0, 0, 0], ["Nb", "2k", 0.2435, 0.5, 0], ["Nb", "2l", 0.2519, 0.5, 0.5], ["Nb", "2s", 0.5, 0, 0.1209], ["Nb", "2s", 0.5, 0, 0.3742], ["Nb", "4u", 0, 0.2463, 0.2476], ["Sb", "1c", 0, 0, 0.5], ["Sb", "2t", 0.5, 0.5, 0.2496]], "relaxed_in": "r²SCAN", "starting_structure": "a guess, made by putting other elements into another crystal's structure, and relaxing or resizing it with learned potentials"}, "values": {"mean_charges_e": {"Ta": -0.28, "Nb": 0.31, "Sb": -1.16}, "charges_of_unlike_sites_e": {"Nb1": 0.27, "Nb2": 0.39, "Nb3": 0.26, "Nb4": 0.36, "Nb5": 0.31}, "mean_basin_volumes_Å3": {"Ta": 19.6, "Nb": 17.1, "Sb": 23.5}}, "ground_state": {"method": "r²SCAN", "program": "our DFT code", "energy_above_hull_meV_per_atom": 0, "magnetic_order": "none"}, "run_times": {"this_property": ["Our DFT code, r²SCAN single point with Bader charges (16 atoms, 294 k-points): 31 s on 16 vCPUs (AMD EPYC)."]}}